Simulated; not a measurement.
{"series": "Adsorption of NHx on Ge(111), with one Cl on each top Ge atom", "what_changes": "the number of H", "about": "These values are gathered from the members' own records, and the series may have further members that aren't given here. A pair of members is compared in the methods that have both. The methods disagree on it if two put it in opposite orders, each by more than any stated margin, and it's otherwise too close to tell if one is within that margin. Signs are counted likewise. A percentage is null where the mean size is within the margin. Agreement between methods doesn't show that they're right.", "quantities": [{"quantity": "adsorption energy, in eV", "methods_and_checks": ["Plane-wave PAW DFT, with one adsorbate in a periodic slab's cell. A learned potential proposed the poses, r²SCAN+rVV10 relaxed the best, and the other functionals took its lowest structure, which they relaxed again on metals and left as it was elsewhere, so another form may be lower in them. Each value is for the lowest structure found in which the adsorbate stays whole, counted from the clean slab and the free adsorbate, and is negative for binding. A member that reacted in every start, or in effect in its lowest structure, is missing. Reactions weren't searched for and no barrier was calculated, so a member with no remark on a lower product may be only metastable too. Members can also differ in their cell, as each one's coverage shows, and unlike surfaces in their slab's thickness and in how fully they're ended."], "members": [{"member": "N", "note": "0.8 per nm²; N bonded to the surface's Ge at 1.88 Å, with 1 Ge–Ge bond of the slab opened, reaching below the outermost atoms; its class is unchecked against measurements", "r²SCAN+rVV10": -2.66, "rev-vdW-DF2": -3.25, "RPBE-D3": -2.8, "HSE06-D3": -2.5, "ωB97M-V": -2.56}, {"member": "NH2", "note": "0.8 per nm²; N bonded to the surface's Ge at 1.89 Å, hydrogen-bonded, reaching below the outermost atoms; its class is unchecked against measurements; its own record has a doubt", "r²SCAN+rVV10": -0.97, "rev-vdW-DF2": -1.16, "RPBE-D3": -0.79, "HSE06-D3": -0.91, "ωB97M-V": -0.98}, {"member": "NH3", "note": "0.8 per nm²; no bond to the surface; its class is unchecked against measurements", "r²SCAN+rVV10": -0.14, "rev-vdW-DF2": -0.13, "RPBE-D3": -0.14, "HSE06-D3": -0.13, "ωB97M-V": -0.12}], "agreement": {"margin": 0.05, "all methods": {"on_each_member's_sign": {"agree": 3, "disagree": 0}, "on_each_pair's_order": {"agree": 3, "disagree": 0}}, "rev-vdW-DF2 against r²SCAN+rVV10": {"on_each_member's_sign": {"agree": 3, "disagree": 0}, "on_each_pair's_order": {"agree": 3, "disagree": 0}, "mean_difference": -0.257, "mean_absolute_difference_as_percent_of_the_mean_size": 21.0, "mean_absolute_difference_in_changes_between_members_as_percent_of_their_mean_size": 23.8}, "RPBE-D3 against r²SCAN+rVV10": {"on_each_member's_sign": {"agree": 3, "disagree": 0}, "on_each_pair's_order": {"agree": 3, "disagree": 0}, "mean_difference": 0.0133, "mean_absolute_difference_as_percent_of_the_mean_size": 8.5, "mean_absolute_difference_in_changes_between_members_as_percent_of_their_mean_size": 12.7}, "HSE06-D3 against r²SCAN+rVV10": {"on_each_member's_sign": {"agree": 3, "disagree": 0}, "on_each_pair's_order": {"agree": 3, "disagree": 0}, "mean_difference": 0.0767, "mean_absolute_difference_as_percent_of_the_mean_size": 6.1, "mean_absolute_difference_in_changes_between_members_as_percent_of_their_mean_size": 6.0}, "ωB97M-V against r²SCAN+rVV10": {"on_each_member's_sign": {"agree": 3, "disagree": 0}, "on_each_pair's_order": {"agree": 3, "disagree": 0}, "mean_difference": 0.0367, "mean_absolute_difference_as_percent_of_the_mean_size": 3.4, "mean_absolute_difference_in_changes_between_members_as_percent_of_their_mean_size": 4.4}}}]}